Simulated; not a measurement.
{"formula": "Pa2ScB6C3", "space_group": "P6/mmm", "property": "Bader charges", "method": {"name": "r²SCAN, with Bader's analysis of the density", "program": "our DFT code", "known_error": "In our tests on over 100 crystals, our DFT code's and VASP's mean charges of an element differed by 0.01 e in the median, and by about 0.3 e at most, in perchlorates, where our DFT code's match a calculation with all the electrons."}, "notes": ["A Bader charge is not an oxidation state: in a salt it's usually smaller, and in an alloy it also counts how the atoms share the space.", "Our own script averages the atoms' charges, and gives any maximum of the density on a bond between two like atoms of a non-metal or metalloid to those atoms.", "Electrons between the atoms, as in an electride, count as an atom's unless the density has a maximum there.", "The values leave out spin–orbit coupling.", "The remaining notes are on the crystal's structure and ground state.", "Few compounds of Pa have been made, so a missing competing phase is likelier than usual.", "DFT can miss strong correlation in the 5f bands of protactinium, so the real states at the Fermi level may be quite different."], "caution": "The crystal's structure or ground state is in some doubt; see the notes after the results.", "values": {"mean_charges_e": {"Pa": 2.04, "Sc": 1.6, "B": 0.24, "C": -2.38}, "mean_basin_volumes_Å3": {"Pa": 17.8, "Sc": 9.4, "B": 7.6, "C": 12.4}}, "structure": {"cell": {"a": 6.53, "c": 3.461}, "sites": [["Pa", "2c", "1/3", "2/3", 0], ["Sc", "1a", 0, 0, 0], ["B", "6k", 0.2704, 0, 0.5], ["C", "3g", 0.5, 0, 0.5]], "relaxed_in": "r²SCAN", "starting_structure": "a guess, made by putting other elements into another crystal's structure, and relaxing or resizing it with learned potentials"}, "ground_state": {"method": "r²SCAN", "program": "our DFT code", "energy_above_hull_meV_per_atom": 0, "magnetic_order": "ferromagnetic", "kind_of_order_is_decided_in_this_method": false}, "notes_on_the_results": {"notes": ["The remaining notes are on the crystal's structure and ground state.", "The magnetic order is undecided, since the lowest states are too close to rank with confidence. DFT often gives a metal weak moments that the real one lacks, so this one's may not be real.", "The moments vanish in a run with spin–orbit coupling, so the magnetic order that is given may exist only without it."]}, "run_times": {"this_property": ["Our DFT code, r²SCAN single point with Bader charges (12 atoms, 896 k-points, spin-polarised): 24 s on 16 vCPUs (AMD EPYC)."]}}